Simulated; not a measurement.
{"formula": "Pt3In2Sn", "space_group": "Cmcm", "property": "plasma frequency and Fermi velocity", "method": {"name": "r²SCAN", "program": "The DFT code and BoltzTraP2 26.3.1", "known_error": "In our tests on 28 metals, its plasma frequencies missed the measured ones by 13% in the median and were mostly too high, most of all in the magnets Fe and FeSn, at 1.7 and 2.6 times the measured."}, "notes": ["BoltzTraP2 interpolated the bands from 2655 irreducible k-points. The sums over the Fermi surface are at 300 K, without spin–orbit coupling. The plasma frequency is Drude's, unscreened. All electrons are taken to have one mean free path λ, which isn't calculated. Correlations that make electrons heavier are left out."], "values": {"plasma_frequency_eV": 6.23, "rms_fermi_velocity_1e5_m_per_s": 9.52, "resistivity_times_mean_free_path_1e-16_ohm_m2": 12.7, "lowest_plasma_frequency_eV": 5.23, "highest_plasma_frequency_eV": 6.77, "resistivity_times_mean_free_path_along_best_axis_1e-16_ohm_m2": 10.9, "resistivity_times_mean_free_path_along_worst_axis_1e-16_ohm_m2": 17.3}, "structure": {"cell": {"a": 12.384, "b": 7.095, "c": 5.541}, "sites": [["Pt", "4a", 0, 0, 0], ["Pt", "8e", 0.3386, 0, 0], ["In", "8g", 0.1697, 0.1627, 0.25], ["Sn", "4c", 0, 0.6712, 0.25]], "relaxed_in": "r²SCAN", "starting_structure": "a guess, made by putting other elements into another crystal's structure, and relaxing or resizing it with learned potentials"}, "ground_state": {"method": "r²SCAN", "program": "dft", "energy_above_hull_meV_per_atom": 0, "magnetic_order": "none"}, "notes_on_the_results": {"notes": ["The plasma frequency is 6.77 eV along b, 6.57 along a and 5.23 along c, with a root mean square of 6.23. On their own k-mesh, these sums have 0.33 states per eV and atom at the Fermi level.", "The resistivity times λ is 10.9 × 10⁻¹⁶ Ω m² along b, 11.6 along a and 17.3 along c, with a harmonic mean of 12.7."]}, "run_times": {"this_property": ["r²SCAN single point with band energies, 11 runs (12 atoms, 192 k-points): from 11 s (bands at 60 k-points) to 45 s (bands at 885 k-points) on 16 vCPUs (AMD EPYC), summing to 5.2 min.", "BoltzTraP2, band interpolation and Boltzmann transport, 5 runs (12 atoms): from 10 s (6 bands, 60 irreducible k-points) to 68 s (7 bands, 2,655 irreducible k-points) on 4 vCPUs (AMD EPYC), summing to 2.1 min.", "Together these used 91 vCPU-minutes."]}}